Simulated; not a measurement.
{"title": "Diffusion of W through Ti₂N, as an interstitial", "series": ["Guests in Ti₂N, between the sites", "W in conducting nitrides, between the sites"], "method": "Plane-wave PAW DFT in our DFT code, in a neutral periodic cell of the ideal crystal, of fixed size, at 0 K, with no zero-point energy or spin–orbit coupling. The learned potential PET-MAD-S 1.6 proposed starting structures, and gives none of the values. r²SCAN relaxed them with quicker settings: a 2×2×2 k-mesh, a smearing of 0.2 eV, coarser grids, larger cores for a host's late metals, and plane waves that fade out around 390 eV. r²SCAN's energies are single points at those structures, on a 6×6×6 mesh (interpolated from a coarser one) with that cutoff at 510 eV and a search for lower electronic and magnetic states, and are extrapolated from a smearing of 0.1 eV to none. PBEsol, RPBE and optB86b-vdW gave single points on the coarse mesh, with spin only where r²SCAN has moments and with those structures stretched to each one's own lattice, and take r²SCAN's correction for the mesh. HSE06 did likewise at r²SCAN's lattice, for r²SCAN's lowest form and highest saddle alone, though a hybrid on so coarse a mesh is unreliable in a conductor.", "search": "The potential found 20 forms and tried 127 paths between them. r²SCAN then made 29 relaxations, screened the saddles that could matter by single points, and made 30 climbing-image elastic bands, from bent starts. No saddle's vibrations were calculated. The search lets the guest push out a host atom that stays near, but adds no other defect to the ideal crystal. This is diffusion through the perfect lattice, while in a real film grain boundaries are often much faster.", "definitions": "The migration barrier is the highest saddle of the lowest path found on which the guest can travel without end, over the defect's lowest form. The highest saddle over the guest's own element is the solution energy plus the barrier. The guest comes from body-centred cubic W. A relaxation volume is by how much the defect would swell the crystal at a fixed shape (which the bulk modulus also assumes), and directions are on the conventional cell's three axes.", "known_errors": "Interstitials' barriers in compounds haven't been checked against measurements. In tests, a final mesh 1.6 times as dense moved 9 barriers by 0.01 eV on average (0.4% of their size, and 0.03 eV at most), and 21 vacancies' formation energies by 0.03 eV on average (1.4% of their size, and 0.13 eV at most). Cells of twice the size moved 14 barriers by 0.09 eV on average (3.0% of their size, and 0.39 eV at most), and 12 vacancies' formation energies by 0.07 eV on average (2.3% of their size, and 0.29 eV at most). VASP in our DFT code's place moved 7 barriers by 0.01 eV on average (0.3% of their size, and 0.02 eV at most), and 4 vacancies' formation energies by 0.01 eV on average (0.3% of their size, and 0.02 eV at most). The search can miss a lower path or form. Of 53 routes that a test searched again, twice as hard and with other potentials, 4 ended with a saddle or a resting form over 0.1 eV lower, and 2 with one that much higher, by up to 23% of the barrier. ", "host": {"name": "Ti₂N", "structure": "anti-rutile", "space_group": "P4_2/mnm (136)", "r²SCAN lattice constants, Å": [4.935, 4.935, 3.023], "r²SCAN bulk modulus, GPa": 217, "supercell": "96 sites, at least 11.57 Å from their images", "formation energy, eV per atom": {"r²SCAN": -1.47, "PBEsol": -1.47, "RPBE": -1.18, "optB86b-vdW": -1.45}, "r²SCAN chemical potentials, in eV from the pure elements'": {"Ti-rich": {"Ti": 0.0, "N": -4.4}, "N-rich": {"Ti": -2.2, "N": 0.0}}}, "values": {"migration barrier, eV": {"r²SCAN": 0.71, "PBEsol": 0.88, "RPBE": 0.59, "optB86b-vdW": 0.75, "HSE06": 0.79}, "solution energy, eV": {"r²SCAN": 6.5, "PBEsol": 6.04, "RPBE": 6.31, "optB86b-vdW": 5.91}, "highest saddle over the guest's own element, eV": {"r²SCAN": 7.21, "PBEsol": 6.92, "RPBE": 6.9, "optB86b-vdW": 6.66}, "directions": "That barrier is for travel along [1 1 0] or any equivalent.", "migration barrier in all three dimensions, eV": {"r²SCAN": 0.86, "PBEsol": 0.99, "RPBE": 0.69, "optB86b-vdW": 0.88}, "with the guest never resting on a host atom's site": {"lowest such form over the lowest of all, eV": {"r²SCAN": 0.48, "PBEsol": 0.63, "RPBE": 0.38, "optB86b-vdW": 0.54}, "migration barrier from that form, eV": {"r²SCAN": 0.38, "PBEsol": 0.35, "RPBE": 0.31, "optB86b-vdW": 0.34}}, "agreement": "r²SCAN, PBEsol, RPBE and optB86b-vdW put the migration barrier from 0.59 to 0.88 eV, a spread of 41% of r²SCAN's value."}, "rates": {"about": "Each is log₁₀ of a rate in s⁻¹, as ν exp(−E/kT) with that functional's energy. ν is 4.4 THz, the frequency in a sine-shaped well of the limiting hop's r²SCAN height, length and mass. That leaves out the entropy and the number of equivalent hops, which can add two or more decades, and an error of 0.1 eV is 0.75 decades at 400 °C.", "one interstitial's passages over the highest saddle": {"100 °C": {"r²SCAN": 3.0, "PBEsol": 0.8, "RPBE": 4.6, "optB86b-vdW": 2.5}, "400 °C": {"r²SCAN": 7.3, "PBEsol": 6.1, "RPBE": 8.2, "optB86b-vdW": 7.0}, "800 °C": {"r²SCAN": 9.3, "PBEsol": 8.5, "RPBE": 9.8, "optB86b-vdW": 9.1}}}, "the lowest form, in r²SCAN": {"form": "The guest is on a site of Ti, 0.06 Å from its centre. An atom of Ti (3.0 Å from the guest) lies off the sites, 2.01 Å from an atom of Ti.", "guest's nearest atoms' distances, Å": {"N": [2.05, 2.1, 2.1]}, "guest's moment, μB": 0.0, "relaxation volume, Å³": 11.1, "atoms around the guest (x y z from it, Å)": "N -1.42 1.48 0.00; N 1.13 -1.03 -1.44; N 1.13 -1.03 1.44; Ti -2.41 0.44 1.52; Ti -2.41 0.44 -1.52; Ti -0.50 -2.41 1.51; Ti -0.50 -2.41 -1.51; Ti -0.37 2.45 -1.51; Ti -0.37 2.45 1.51; Ti 2.32 0.77 -1.62; Ti 2.33 0.77 1.62; Ti 2.82 -0.89 0.00; Ti 0.03 -0.01 3.02; Ti 0.03 -0.01 -3.02; Ti 1.73 -2.59 0.00"}, "the highest saddle, in r²SCAN": {"on a hop in which": "an atom of Ti moves 1.82 Å", "that atom's nearest atoms' distances, Å": {"N": [2.22, 2.39, 2.72], "Ti": [2.26, 2.41, 2.48, 2.65, 2.81], "W": [2.33]}, "guest's nearest atoms' distances, Å": {"N": [2.08, 2.21, 2.27], "Ti": [2.33, 2.59, 2.67]}, "guest's moment, μB": 0.0, "relaxation volume, Å³": 13.3, "atoms around the guest (x y z from it, Å)": "N 1.41 0.69 -1.36; N -1.10 -1.90 0.22; N 1.44 0.51 1.68; Ti 1.52 -1.54 0.85; Ti 0.01 2.22 -1.33; Ti -2.11 -0.94 -1.32; Ti -0.01 2.10 1.72; Ti -2.09 -0.90 1.74; Ti 0.38 -0.39 -2.82; Ti 2.42 1.57 0.23; Ti -2.47 1.57 0.21; Ti 0.00 -2.84 -1.26; Ti 0.44 -0.46 3.21; Ti 2.88 -0.85 -1.31; N -1.06 3.12 0.21"}, "path": {"about": "Energies here are r²SCAN's with the quicker settings, over form A, which is the lowest with the final ones. These hops can be repeated without end, and each round advances the guest by 3.49 Å along [1 1 0] on average.", "forms": {"A": {"energy, eV": 0.0, "form": "The guest is on a site of Ti, 0.06 Å from its centre. An atom of Ti (3.0 Å from the guest) lies off the sites, 2.01 Å from an atom of Ti."}, "B": {"energy, eV": 0.07, "form": "The guest is on a site of Ti, 0.09 Å from its centre. An atom of Ti (2.8 Å from the guest) lies off the sites, 2.02 Å from an atom of Ti."}, "C": {"energy, eV": 0.48, "form": "The guest lies off the sites, 1.07 Å from the nearest. Empty or shared site: Ti (1.1 Å from the guest). An atom of Ti (2.3 Å from the guest) lies off the sites, 2.27 Å from an atom of N."}, "D": {"energy, eV": 0.66, "form": "The guest lies off the sites, 1.75 Å from the nearest."}}, "hops": [{"from": "A", "to": "B", "in which": "an atom of Ti moves 2.18 Å, an atom of Ti moves 1.25 Å and an atom of Ti moves 1.23 Å", "top, eV": 0.64}, {"from": "B", "to": "C", "in which": "an atom of Ti moves 1.82 Å", "top, eV": 0.69}, {"from": "C", "to": "D", "in which": "the guest moves 0.73 Å and an atom of Ti moves 0.72 Å", "top, eV": 0.66}, {"from": "D", "to": "C", "in which": "the guest moves 0.73 Å and an atom of Ti moves 0.72 Å", "top, eV": 0.66}, {"from": "C", "to": "B", "in which": "an atom of Ti moves 1.82 Å", "top, eV": 0.69}, {"from": "B", "to": "A", "in which": "an atom of Ti moves 2.18 Å, an atom of Ti moves 1.25 Å and an atom of Ti moves 1.23 Å", "top, eV": 0.64}, {"from": "A", "to": "A", "in which": "an atom of Ti moves 0.8 Å and an atom of Ti moves 0.8 Å", "top, eV": 0.25}]}, "run_times": ["r²SCAN relaxation of the perfect supercell, in our DFT code (96 atoms): 59 s on 16 vCPUs (AMD EPYC).", "r²SCAN single points at the full cutoff, on the fine mesh with a search for lower electronic states, and on the coarse mesh, in our DFT code, 9 runs (96 to 97 atoms): 671 to 1,168 s each on 16 vCPUs (AMD EPYC, Intel Xeon).", "single points in PBEsol, RPBE, optB86b-vdW, in our DFT code, 2 runs (96 to 97 atoms): 85 to 1,484 s each on 8 vCPUs (AMD EPYC).", "relaxations of a reference crystal or molecule in each functional, in our DFT code, 8 runs (1 to 6 atoms): 7 to 43 s each on 8 vCPUs (AMD EPYC).", "a search for forms and paths with the learned potential PET-MAD-S 1.6, which only proposes structures (97 atoms): 2,105 s on 8 vCPUs (AMD EPYC).", "a stretch of the search for the lowest path, which is many r²SCAN relaxations and elastic bands, in our DFT code, 6 runs (97 atoms): 1,522 to 3,475 s each on 16 vCPUs (AMD EPYC).", "single points in HSE06, in our DFT code (97 atoms): 39 s on one H200."]}